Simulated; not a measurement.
{"property": "nucleation of a metal on a surface: a small cluster, flat against heaped", "metal": "Mo", "atoms": 6, "substrate": "Pt(111)", "series": ["Mo clusters on Pt(111), by the number of atoms", "Clusters of 6 atoms on Pt(111), by the metal", "Clusters of 6 Mo atoms, by the substrate"], "slab": "The slab was cut from the bulk crystal, and its lowest 32 atoms are held. Its cell has 64 atoms.", "method": "Plane-wave PAW DFT, with a dipole correction, a 3×3 k-mesh and 0.15 eV of Gaussian smearing, from which the energies are extrapolated to none. r²SCAN+rVV10 (cutoff 570 eV) chose the structures. RPBE (420 eV) and PBEsol (420 eV) relaxed those again wherever they give a value, with no wider search. Each of these has its own lattice constant. In the DFT code each final energy had a search for lower electronic states with collinear spins, which doesn't try every magnetic order. There is no spin–orbit, zero-point or thermal term, and no vibrations were calculated. The free atom is in each method's lowest state, which needn't be the real atom's.", "search": "The learned potentials PET-MAD-S v1.6.0 and PET-OMat-S v1.0.0 (with D3) relaxed 200 random, grown and altered starts, and any that split or came within 4.3 Å of its periodic image was dropped. r²SCAN+rVV10 at 450 eV on a 2×2 k-mesh shifted off Γ began to relax 19 of their low structures, and went on with 9, of which 5 had the full settings. A potential also chose some of the relaxations' steps, but every structure here ends on DFT's own forces (at most 0.06 eV/Å, or 0.08 in the other relaxed methods).", "definitions": "A cluster is heaped if an atom sits on top of others, or stands over 1.2 Å above one and clearly further from the slab, so an upright one counts. Any other is called flat, and can be tilted, puckered or even three-dimensional. Either may be a saddle. One under which a bond of the slab has parted counts apart, as reacted. Reactions, alloying and defects weren't searched for. But for their difference, the energies are of the lower of flat and heaped, and a positive binding is a gain.", "known_errors": "This method missed our own marks against measurements. In r²SCAN+rVV10, dimers' binding on metals had a median error of 47% (0.09 eV; always guessing the measured median gives 34%), too strong in 6 of 14, with the right sign in 10 of 11 changes over 0.1 eV. Lone atoms' binding, nearly all on metals, had a median error of 26% (0.53 eV; always guessing the measured median gives 15%), too strong in 21 of 26, with the right sign in 48 of 62 changes over 0.1 eV. Whether the flat cluster of six is the lower gave the observed wetting in 50 of 59 pairs, and wrongly said 'wets' in 9 and 'does not wet' in 0, while guessing that metals alone are wetted gets 50. No nitride, silica or passivated face was among these. A search of twice the effort from another seed, on 25 random pairs of this sort, ended over 0.1 eV lower for 8 of 129 structures and as much higher for 1 (by at most 1.2 eV, or 11% of that one's binding against free atoms). It found 6 forms that the first hadn't, and missed 3. With a denser mesh (and a metal one layer thicker) or a wider sheet, the binding per atom of 12 clusters of four against free atoms moved by at most 0.09 eV (2%). Heaped less flat moved by at most 0.11 eV (10% of its mean size), but for one case whose new search missed the lowest heap, by 2.0 eV.", "doubts": ["Some of these results are doubtful; see the notes after them."], "energies_eV": {"heaped less flat, for the whole cluster (positive if flat is lower)": {"r²SCAN+rVV10": 0.53, "RPBE": 0.33, "PBEsol": 0.53}, "binding per atom, against lone adatoms": {"r²SCAN+rVV10": 0.51, "RPBE": 0.42, "PBEsol": 0.65}, "binding of the last atom, against a lone adatom": {"r²SCAN+rVV10": 0.75, "RPBE": 0.59, "PBEsol": 0.85}, "energy per atom over the bulk metal": {"r²SCAN+rVV10": 0.97, "RPBE": 0.93, "PBEsol": 1.03}, "binding per atom, against free atoms": {"r²SCAN+rVV10": 5.01, "RPBE": 4.72, "PBEsol": 6.09}, "binding against two clusters, of 4 and 2 atoms": {"r²SCAN+rVV10": 0.81, "RPBE": 0.62, "PBEsol": 0.93}, "binding against two clusters, of 3 and 3 atoms": {"r²SCAN+rVV10": 0.42, "RPBE": 0.23, "PBEsol": 0.53}}, "agreement_on_the_sign": {"heaped less flat, for the whole cluster (positive if flat is lower)": "all 3 methods agree", "binding per atom, against lone adatoms": "all 3 methods agree"}, "reacted_over_the_lowest_intact_in_r²SCAN+rVV10_eV": -2.09, "structures_in_r²SCAN+rVV10": {"surface_cell_ang": [[11.1, 0.0], [5.55, 9.62]], "flat": {"shape": "planar", "raised_atoms": 0, "distances_between_neighbours_ang": [2.21, 2.35, 2.44, 2.54, 2.54, 2.6, 2.75, 2.75, 2.77], "each_atom's_nearest_in_the_slab_ang": ["Pt 2.60, Pt 2.60, Pt 2.83", "Pt 2.62, Pt 2.67, Pt 2.71", "Pt 2.62, Pt 2.62, Pt 2.69", "Pt 2.53, Pt 2.60, Pt 2.80", "Pt 2.57, Pt 2.67, Pt 2.76", "Pt 2.57, Pt 2.65, Pt 2.76"], "heights_over_the_clean_slab's_highest_atom_but_H_ang": [2.19, 2.06, 2.11, 2.13, 2.14, 2.17], "largest_move_of_a_slab_atom_but_H_ang": 0.23, "bader_charge_e": 2.93, "atoms'_Hirshfeld_moments_muB": [0.3, 0.1, 0.2, 0.0, -0.2, 0.4], "moment_of_the_cell_muB": 2.5, "work_function_eV": 3.95, "binding_within_the_cluster_lifted_off_and_frozen_eV": 12.21, "binding_of_that_frozen_cluster_to_the_slab_eV": 17.88, "distance_to_its_periodic_image_ang": 5.8, "atoms_from_its_middle_ang": ["Mo 2.82 0.09 0.06", "Mo 0.25 0.48 -0.07", "Mo -2.50 0.43 -0.03", "Mo -1.33 2.47 0.00", "Mo 1.75 -1.85 0.01", "Mo -0.99 -1.62 0.03"], "nearest_slab_atoms_ang": ["Pt -2.69 2.12 -2.11", "Pt -1.23 -0.34 -2.19", "Pt 3.01 -2.83 -2.01", "Pt 4.37 -0.40 -1.97", "Pt 1.62 -0.36 -2.20", "Pt 0.21 2.17 -2.08", "Pt -4.06 -0.39 -1.97", "Pt 0.16 -2.83 -2.02", "Pt -2.60 -2.76 -1.90", "Pt -1.21 4.47 -1.96", "Pt 2.98 2.08 -1.95"]}, "heaped": {"shape": "three-dimensional", "raised_atoms": 1, "distances_between_neighbours_ang": [2.42, 2.42, 2.43, 2.43, 2.43, 2.44, 2.5, 2.66, 2.66, 2.82], "each_atom's_nearest_in_the_slab_ang": ["Pt 2.52, Pt 2.81", "Pt 2.64, Pt 2.64, Pt 2.67", "Pt 3.81", "Pt 2.53, Pt 2.81", "Pt 2.60, Pt 2.66, Pt 2.69", "Pt 2.60, Pt 2.66, Pt 2.69"], "heights_over_the_clean_slab's_highest_atom_but_H_ang": [2.2, 2.06, 3.69, 2.2, 2.11, 2.11], "largest_move_of_a_slab_atom_but_H_ang": 0.26, "bader_charge_e": 2.68, "atoms'_Hirshfeld_moments_muB": [0.0, 0.0, 0.0, 0.0, 0.0, 0.0], "moment_of_the_cell_muB": 0.0, "work_function_eV": 3.7, "binding_within_the_cluster_lifted_off_and_frozen_eV": 12.52, "binding_of_that_frozen_cluster_to_the_slab_eV": 17.04, "distance_to_its_periodic_image_ang": 7.1, "atoms_from_its_middle_ang": ["Mo -0.39 -2.08 -0.19", "Mo 1.78 -1.03 -0.34", "Mo -0.21 0.12 1.29", "Mo 1.60 1.38 -0.19", "Mo -0.77 1.89 -0.29", "Mo -2.02 -0.28 -0.29"], "nearest_slab_atoms_ang": ["Pt 0.62 -1.99 -2.50", "Pt 2.04 0.46 -2.50", "Pt -0.78 0.45 -2.46", "Pt -3.62 0.48 -2.27", "Pt -2.22 2.90 -2.27", "Pt 3.42 -1.97 -2.22", "Pt -2.22 -2.02 -2.32", "Pt 0.64 2.93 -2.32", "Pt -0.79 -4.36 -2.14", "Pt 3.38 2.87 -2.14"]}, "reacted": {"shape": "three-dimensional", "distances_between_neighbours_ang": [2.22, 2.49, 2.51, 2.51, 2.51, 2.62, 2.67, 2.71, 2.75, 2.78], "each_atom's_nearest_in_the_slab_ang": ["Pt 2.63, Pt 2.67", "Pt 2.54, Pt 2.59, Pt 2.68", "Pt 2.49, Pt 2.55, Pt 2.66", "Pt 2.72, Pt 2.73, Pt 2.73, Pt 2.74, Pt 2.79, Pt 2.82", "Pt 2.59, Pt 2.61, Pt 2.78", "Pt 2.58, Pt 2.66, Pt 2.74"], "heights_over_the_clean_slab's_highest_atom_but_H_ang": [2.11, 2.04, 2.02, -0.01, 2.13, 2.12], "slab_bonds_parted": {"Pt–Pt": 11}, "largest_move_of_a_slab_atom_but_H_ang": 2.84, "bader_charge_e": 3.68, "atoms'_Hirshfeld_moments_muB": [0.3, 0.0, 0.4, -0.1, 0.0, 0.0], "moment_of_the_cell_muB": 0.1, "work_function_eV": 4.39, "distance_to_its_periodic_image_ang": 5.9, "atoms_from_its_middle_ang": ["Mo -1.04 1.21 0.38", "Mo 0.28 -1.04 0.30", "Mo -2.47 -0.82 0.29", "Mo -1.18 -0.12 -1.74", "Mo 2.74 -0.59 0.39", "Mo 1.67 1.36 0.38"], "nearest_slab_atoms_ang": ["Pt -4.03 -0.06 -1.49", "Pt -1.25 -3.06 0.48", "Pt 3.00 2.36 -1.59", "Pt 0.20 -2.62 -1.76", "Pt 1.54 -0.08 -1.85", "Pt 4.36 -0.06 -1.59", "Pt 0.15 2.38 -1.65", "Pt -2.66 -2.51 -1.76", "Pt -2.59 2.28 -1.51", "Pt -1.22 1.50 -3.95", "Pt 0.15 -0.90 -4.01", "Pt -2.62 -0.87 -3.95", "Pt 2.97 -2.54 -1.58"]}}, "lone_adatom": {"binding_against_the_free_atom_eV": {"r²SCAN+rVV10": 4.5, "RPBE": 4.3, "PBEsol": 5.44}, "in_r²SCAN+rVV10": {"each_atom's_nearest_in_the_slab_ang": ["Pt 2.32, Pt 2.32, Pt 2.32"], "heights_over_the_clean_slab's_highest_atom_but_H_ang": [1.55], "largest_move_of_a_slab_atom_but_H_ang": 0.28, "bader_charge_e": 1.04, "atoms'_Hirshfeld_moments_muB": [0.0], "moment_of_the_cell_muB": 0.0, "work_function_eV": 4.85}}, "free_atom's_unpaired_electrons": {"r²SCAN+rVV10": 6.0, "RPBE": 6.0, "PBEsol": 6.0}, "bulk_metal_cohesive_energy_eV": {"r²SCAN+rVV10": 5.99, "RPBE": 5.65, "PBEsol": 7.12}, "clean_slab_in_r²SCAN+rVV10": {"work_function_eV": 5.83}, "other_runs": "Those of the lone adatom, the clean slab and the other references are in this pair's record of two atoms, and each smaller cluster's in its own.", "notes_on_the_results": {"doubts": ["With 5 and 6 Mo a reacted structure lies lower in r²SCAN+rVV10, so the intact ones that the energies use are only metastable.", "The program questioned the state or energy of the lone adatom in r²SCAN+rVV10 (unconfirmed_nonmagnetic_state), the flat cluster of 5 in r²SCAN+rVV10 (unconfirmed_state), the heaped cluster of 5 in r²SCAN+rVV10 (unconfirmed_state), the flat cluster in r²SCAN+rVV10 (unconfirmed_state), the heaped cluster in r²SCAN+rVV10 (unconfirmed_nonmagnetic_state) and the clean slab in r²SCAN+rVV10 (unconfirmed_nonmagnetic_state)."]}, "run_times": ["search for a cluster's structures on the learned potential PET-MAD-S v1.6.0 (70 atoms): 820 s on 8 vCPUs (AMD EPYC).", "search for a cluster's structures on the learned potential PET-OMat-S v1.0.0 (70 atoms): 502 s on 8 vCPUs (AMD EPYC).", "r²SCAN+rVV10 points of a first look at a cluster (first steps chosen on PET-MAD-S v1.6.0, corrected to them), in the DFT code, 10 runs (70 atoms): 233 to 1,191 s each on 8 vCPUs (AMD EPYC, Intel Xeon).", "r²SCAN+rVV10 points of a first look at a cluster (first steps chosen on PET-OMat-S v1.0.0, corrected to them), in the DFT code, 9 runs (70 atoms): 264 to 915 s each on 8 vCPUs (AMD EPYC, Intel Xeon).", "r²SCAN+rVV10 points that relax a cluster (first steps chosen on PET-OMat-S v1.0.0, corrected to them), in the DFT code, 3 runs (70 atoms): 261 to 436 s each on 8 vCPUs (Intel Xeon).", "r²SCAN+rVV10 points that relax a cluster (first steps chosen on PET-MAD-S v1.6.0, corrected to them), in the DFT code, 3 runs (70 atoms): 317 to 839 s each on 8 vCPUs (Intel Xeon).", "r²SCAN+rVV10 points that relax a cluster, with the search for lower states (first steps chosen on PET-OMat-S v1.0.0, corrected to them), in the DFT code, 3 runs (70 atoms): 1,407 to 2,827 s each on 16 vCPUs (AMD EPYC).", "r²SCAN+rVV10 points that relax a cluster, with the search for lower states (first steps chosen on PET-MAD-S v1.6.0, corrected to them), in the DFT code, 2 runs (70 atoms): 1,428 to 2,896 s each on 16 vCPUs (AMD EPYC).", "RPBE points that relax a cluster, with the search for lower states (first steps chosen on PET-OMat-S v1.0.0, corrected to them), in the DFT code (70 atoms): 684 s on 16 vCPUs (AMD EPYC).", "PBEsol points that relax a cluster, with the search for lower states (first steps chosen on PET-OMat-S v1.0.0, corrected to them), in the DFT code (70 atoms): 319 s on 16 vCPUs (AMD EPYC).", "r²SCAN+rVV10 single points of a cluster lifted off its slab, with the search for lower states, in the DFT code, 2 runs (6 atoms): 654 to 863 s each on 8 vCPUs (Intel Xeon).", "RPBE points that relax a cluster, with the search for lower states (first steps chosen on PET-MAD-S v1.6.0, corrected to them), in the DFT code (70 atoms): 487 s on 16 vCPUs (AMD EPYC).", "PBEsol points that relax a cluster, with the search for lower states (first steps chosen on PET-MAD-S v1.6.0, corrected to them), in the DFT code (70 atoms): 507 s on 16 vCPUs (Intel Xeon)."]}